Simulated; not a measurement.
{"series": "Thermal ALD on C49-TiSi₂(021) with Si3H8", "what_changes": "the metal's precursor", "about": "These values are gathered from the members' own records, and the series may have further members that aren't given here. A pair of members is compared in the methods that have both. The methods disagree on it if two put it in opposite orders, each by more than any stated margin, and it's otherwise too close to tell if one is within that margin. Signs are counted likewise. A percentage is null where the mean size is within the margin. Agreement between methods doesn't show that they're right.", "quantities": [{"quantity": "the lowest temperature at which the film grows, limited or not, in K", "methods_and_checks": ["Our own mean-field simulations of thermal ALD on one face of the film, every 25 °C from 50 to 650 °C, with rate constants from plane-wave DFT: rev-vdW-DF2's structures and vibrations, and each functional's single points. The model has only the film's own surface and buries free carbon only where a quantity says so, so it can miss the decomposition that ends a real window. It assumes that by-products never return, so that an uphill cycle can run, that a dose of Si or B limits itself, and that just one layer of a compound film can react in a cycle, and mixes freely. It also assumes that H and a co-reactant's own species don't crowd the precursor's, though in DFT's layers they do. Many windows rest on that, so a note gives rev-vdW-DF2's value with shared crowding where it differs. Each cycle has its own list of steps, whose choice can change a carbon-bearing precursor's growth hundreds of times, and decide whether there is any. A full layer can jam, since a step's products need their whole size in it, which can give a false lack of growth. Growth counts as the film's where it's near its composition, the precursor doesn't go on depositing with its residues, and no one foreign solid stays favoured, with over one atom a nm² of its foreign elements on the face, through all the doses (in unlimited growth, the precursor's) of the last cycle, or of most of the last ones where they swing. One usually is after some dose, so a real film may be impure. Growth doesn't count as self-limited where a longer dose of the precursor, or of a co-reactant with Al or Zn, was found to raise the deposit steeply, to several layers. All four functionals put every checked deposition from a halide, a carbonyl or RuO4 too far uphill, by about half of its enthalpy's mean size, so a lack of growth, or etching, may be false even where they agree. This model missed our pass mark against published processes (70% of each outcome right, and temperatures within 50 K, better than guessing their median and 75% in order). So did an earlier version, whose cases guided its changes. It ran at its own doses, on flat faces, and is fitted to no case, but wasn't built blind to any. Growth counted, self-limited or not, at any temperature that the paper tried, unless one foreign solid stayed favoured. The figures are rev-vdW-DF2's. Its new cases are too few for a pass. Of 6 processes that grew the metal, it grew it in 3, but all of those are just old cases with one more dose. In 6 that grew an oxide or a nitride, it grew no metal, but nothing else either. For 7 precursors, its temperatures of decomposition were a mean 219 K from the published ones (42% of the absolute temperature; +162 K with its sign), or 120 K (23%; +40 K) if their carbon can become graphite, against 85 K for guessing their median. Many of the published ones are only upper bounds, and one is disputed. On the old cases, which are no test of the changes, it grew the metal in 19 of the 24 that did (RPBE in 4, and rev-vdW-DF2 in 2 if every adsorbate crowds every other), and wrongly in 3 of the 11 that didn't. It was off by 78 K (16%; +58 K) in 18 lowest reported temperatures of growth, against 47 K for guessing, and by 267 K (50%; +255 K) in 8 of decomposition, or 126 K (24%; +37 K) with graphite, against 86 K. Temperatures outside 50 to 650 °C count as those ends, and without graphite 9 of the 15 precursors didn't decompose below 650 °C. Most of the processes that grew the metal burn the ligands of Ru, Rh or Ir, and none confirms the model's growth from a chloride, or of a silicide or an aluminide. The model also missed our pass mark on published processes for Co, Cu, Ni, Pt, W and four nitrides, with no silicide or aluminide among them. They were listed beforehand, but the model was then changed after runs on closely related cycles, and a few weren't calculated. In rev-vdW-DF2 it grew the metal in 13 of 15 that did (7 if every adsorbate crowds every other, and 4 in RPBE), though two of those were only a Cu precursor's own decomposition. The count stayed at 13 until more of nitrogen's steps were added, which made it 14, but that came after these results had been seen, so the gain is no test. It grew the metal in just 2 of 12 more that had been set aside as poorer tests. It grew a conducting nitride in 2 of 10 that did, and only from 450 °C. Of 28 that gave an oxide, another nitride or nothing, it wrongly grew the conductor in 11 (4 with that crowding), and nothing in 14. With O₂ or O₃ as the only co-reactant, all 12 processes of Co, Cu, Ni and W really gave oxides, but it gave the metal in 7. It was off by a mean 122 K (23% of the absolute temperature; +89 K with its sign) in 11 lowest reported temperatures of growth, most of all on the nitrides, against 79 K for guessing their median. In 11 temperatures of decomposition, many only bounds and none on Cu or Ni, it was off by 264 K (51%; +264 K), or 135 K (26%; +84 K) with graphite, against 66 K. Those figures count as 650 °C the 2 that didn't grow below that, and the 7 that didn't decompose (1 with graphite)."], "members": [{"member": "Ti(C6H6)2", "note": "None up to 923 K in rev-vdW-DF2, r²SCAN+rVV10, optB88-vdW and RPBE. With shared crowding, 848 K. The cycles already deposit from 848 K in rev-vdW-DF2 (solid C) and 873 K in r²SCAN+rVV10 (solid C), and only the favouring of that solid keeps this from counting. How much of it would form wasn't calculated. Any metal from the precursor by itself grows at this compound face's rates, though it would soon cover the face, so such growth may be false. The precursor's carbon has no sink in the model's main runs, so any that stays shuts the face, and limits the growth by assumption. A lack of deposition by the precursor alone, or a window's upper end, is therefore no sign that it's stable. In the other limit, if its carbon can also become graphite with no barrier, which may be too easy, the precursor alone first goes on depositing at 400 °C in rev-vdW-DF2."}, {"member": "Ti(CH3)2Cp2", "note": "None up to 923 K in rev-vdW-DF2, r²SCAN+rVV10, optB88-vdW and RPBE. The precursor's carbon has no sink in the model's main runs, so any that stays shuts the face, and limits the growth by assumption. A lack of deposition by the precursor alone, or a window's upper end, is therefore no sign that it's stable. In the other limit, if its carbon can also become graphite with no barrier, which may be too easy, the precursor alone first goes on depositing at 500 °C in rev-vdW-DF2."}, {"member": "Ti(CH3)Cl3", "note": "None up to 923 K in rev-vdW-DF2, r²SCAN+rVV10, optB88-vdW and RPBE. With shared crowding, 748 K. The cycles already deposit from 748 K in rev-vdW-DF2 (solid C), 873 K in r²SCAN+rVV10 (solid C) and 773 K in optB88-vdW (solid C), and only the favouring of that solid keeps this from counting. How much of it would form wasn't calculated. The precursor's carbon has no sink in the model's main runs, so any that stays shuts the face, and limits the growth by assumption. A lack of deposition by the precursor alone, or a window's upper end, is therefore no sign that it's stable. In optB88-vdW the equations couldn't be integrated at some temperatures up to 400 °C, which count as giving no growth. Near or below the simulated amounts of CHC*, DFT's layers rebuild the face or react, so their saturation is unsure, and a real face may go on reacting."}, {"member": "Ti(CH3CH(CH3)O)4", "note": "None up to 923 K in rev-vdW-DF2, r²SCAN+rVV10, optB88-vdW and RPBE. Any metal from the precursor by itself grows at this compound face's rates, though it would soon cover the face, so such growth may be false. The precursor's carbon has no sink in the model's main runs, so any that stays shuts the face, and limits the growth by assumption. A lack of deposition by the precursor alone, or a window's upper end, is therefore no sign that it's stable."}, {"member": "Ti(N(CH3)2)2Cl2", "note": "None up to 923 K in rev-vdW-DF2, r²SCAN+rVV10, optB88-vdW and RPBE. Any metal from the precursor by itself grows at this compound face's rates, though it would soon cover the face, so such growth may be false. The precursor's carbon has no sink in the model's main runs, so any that stays shuts the face, and limits the growth by assumption. A lack of deposition by the precursor alone, or a window's upper end, is therefore no sign that it's stable."}, {"member": "Ti(N(CH3)2)3Cp", "note": "None up to 923 K in rev-vdW-DF2, r²SCAN+rVV10, optB88-vdW and RPBE. The precursor's carbon has no sink in the model's main runs, so any that stays shuts the face, and limits the growth by assumption. A lack of deposition by the precursor alone, or a window's upper end, is therefore no sign that it's stable. In the other limit, if its carbon can also become graphite with no barrier, which may be too easy, the precursor alone first goes on depositing at 575 °C in rev-vdW-DF2."}, {"member": "Ti(N(CH3)2)4", "note": "None up to 923 K in rev-vdW-DF2, r²SCAN+rVV10, optB88-vdW and RPBE. The precursor's carbon has no sink in the model's main runs, so any that stays shuts the face, and limits the growth by assumption. A lack of deposition by the precursor alone, or a window's upper end, is therefore no sign that it's stable. In the other limit, if its carbon can also become graphite with no barrier, which may be too easy, the precursor alone first goes on depositing at 600 °C in rev-vdW-DF2."}, {"member": "TiBr4", "note": "None up to 923 K in RPBE. With shared crowding, 623 K. ", "rev-vdW-DF2": 523.0, "r²SCAN+rVV10": 623.0, "optB88-vdW": 523.0}, {"member": "TiCl4", "note": "None up to 923 K in r²SCAN+rVV10 and RPBE. With shared crowding, 648 K. ", "rev-vdW-DF2": 548.0, "optB88-vdW": 523.0}, {"member": "TiCpCl3", "note": "None up to 923 K in rev-vdW-DF2, r²SCAN+rVV10, optB88-vdW and RPBE. The precursor's carbon has no sink in the model's main runs, so any that stays shuts the face, and limits the growth by assumption. A lack of deposition by the precursor alone, or a window's upper end, is therefore no sign that it's stable. In the other limit, if its carbon can also become graphite with no barrier, which may be too easy, the precursor alone first goes on depositing at 475 °C in rev-vdW-DF2."}, {"member": "TiF4", "note": "None up to 923 K in RPBE. With shared crowding, 573 K. TiF3 leaves as fast as its vapour pressure in the model allows at 375 to 450 °C in r²SCAN+rVV10; 325 to 350 °C in optB88-vdW. That rate is an upper bound, and the pressure can be several powers of ten off, so any etching, onset or end of growth there is unsure. In rev-vdW-DF2 at 350 to 400 °C a dose converts or removes nearly all of the main solid in the one layer within reach, so with a deeper reach it might go on.", "rev-vdW-DF2": 473.0, "r²SCAN+rVV10": 498.0, "optB88-vdW": 423.0}, {"member": "TiI4", "note": "None up to 923 K in RPBE. With shared crowding, 573 K. Up to 400 °C the film is etched as TiI3 (which is assumed to be as volatile as TiBr3) in only some functionals (400 °C in RPBE), so that may be their error.", "rev-vdW-DF2": 523.0, "r²SCAN+rVV10": 598.0, "optB88-vdW": 523.0}], "agreement": {"margin": 25.0, "all methods": {"on_each_member's_sign": {"agree": 4, "disagree": 0}, "on_each_pair's_order": {"agree": 3, "disagree": 0, "too_close_to_tell": 3}}, "optB88-vdW against rev-vdW-DF2": {"on_each_member's_sign": {"agree": 4, "disagree": 0}, "on_each_pair's_order": {"agree": 3, "disagree": 0, "too_close_to_tell": 3}, "mean_difference": -18.8, "mean_absolute_difference_as_percent_of_the_mean_size": 3.6, "mean_absolute_difference_in_changes_between_members_as_percent_of_their_mean_size": 77.8}, "r²SCAN+rVV10 against rev-vdW-DF2": {"on_each_member's_sign": {"agree": 3, "disagree": 0}, "on_each_pair's_order": {"agree": 2, "disagree": 0, "too_close_to_tell": 1}, "mean_difference": 66.7, "mean_absolute_difference_as_percent_of_the_mean_size": 13.2}}}, {"quantity": "the lowest temperature at which the precursor by itself goes on depositing its metal, or a carbide, nitride, oxide or phosphide of it, in K", "methods_and_checks": ["Our own mean-field simulations of thermal ALD on one face of the film, every 25 °C from 50 to 650 °C, with rate constants from plane-wave DFT: rev-vdW-DF2's structures and vibrations, and each functional's single points. The model has only the film's own surface and buries free carbon only where a quantity says so, so it can miss the decomposition that ends a real window. It assumes that by-products never return, so that an uphill cycle can run, that a dose of Si or B limits itself, and that just one layer of a compound film can react in a cycle, and mixes freely. It also assumes that H and a co-reactant's own species don't crowd the precursor's, though in DFT's layers they do. Many windows rest on that, so a note gives rev-vdW-DF2's value with shared crowding where it differs. Each cycle has its own list of steps, whose choice can change a carbon-bearing precursor's growth hundreds of times, and decide whether there is any. A full layer can jam, since a step's products need their whole size in it, which can give a false lack of growth. Growth counts as the film's where it's near its composition, the precursor doesn't go on depositing with its residues, and no one foreign solid stays favoured, with over one atom a nm² of its foreign elements on the face, through all the doses (in unlimited growth, the precursor's) of the last cycle, or of most of the last ones where they swing. One usually is after some dose, so a real film may be impure. Growth doesn't count as self-limited where a longer dose of the precursor, or of a co-reactant with Al or Zn, was found to raise the deposit steeply, to several layers. All four functionals put every checked deposition from a halide, a carbonyl or RuO4 too far uphill, by about half of its enthalpy's mean size, so a lack of growth, or etching, may be false even where they agree. This model missed our pass mark against published processes (70% of each outcome right, and temperatures within 50 K, better than guessing their median and 75% in order). So did an earlier version, whose cases guided its changes. It ran at its own doses, on flat faces, and is fitted to no case, but wasn't built blind to any. Growth counted, self-limited or not, at any temperature that the paper tried, unless one foreign solid stayed favoured. The figures are rev-vdW-DF2's. Its new cases are too few for a pass. Of 6 processes that grew the metal, it grew it in 3, but all of those are just old cases with one more dose. In 6 that grew an oxide or a nitride, it grew no metal, but nothing else either. For 7 precursors, its temperatures of decomposition were a mean 219 K from the published ones (42% of the absolute temperature; +162 K with its sign), or 120 K (23%; +40 K) if their carbon can become graphite, against 85 K for guessing their median. Many of the published ones are only upper bounds, and one is disputed. On the old cases, which are no test of the changes, it grew the metal in 19 of the 24 that did (RPBE in 4, and rev-vdW-DF2 in 2 if every adsorbate crowds every other), and wrongly in 3 of the 11 that didn't. It was off by 78 K (16%; +58 K) in 18 lowest reported temperatures of growth, against 47 K for guessing, and by 267 K (50%; +255 K) in 8 of decomposition, or 126 K (24%; +37 K) with graphite, against 86 K. Temperatures outside 50 to 650 °C count as those ends, and without graphite 9 of the 15 precursors didn't decompose below 650 °C. Most of the processes that grew the metal burn the ligands of Ru, Rh or Ir, and none confirms the model's growth from a chloride, or of a silicide or an aluminide. The model also missed our pass mark on published processes for Co, Cu, Ni, Pt, W and four nitrides, with no silicide or aluminide among them. They were listed beforehand, but the model was then changed after runs on closely related cycles, and a few weren't calculated. In rev-vdW-DF2 it grew the metal in 13 of 15 that did (7 if every adsorbate crowds every other, and 4 in RPBE), though two of those were only a Cu precursor's own decomposition. The count stayed at 13 until more of nitrogen's steps were added, which made it 14, but that came after these results had been seen, so the gain is no test. It grew the metal in just 2 of 12 more that had been set aside as poorer tests. It grew a conducting nitride in 2 of 10 that did, and only from 450 °C. Of 28 that gave an oxide, another nitride or nothing, it wrongly grew the conductor in 11 (4 with that crowding), and nothing in 14. With O₂ or O₃ as the only co-reactant, all 12 processes of Co, Cu, Ni and W really gave oxides, but it gave the metal in 7. It was off by a mean 122 K (23% of the absolute temperature; +89 K with its sign) in 11 lowest reported temperatures of growth, most of all on the nitrides, against 79 K for guessing their median. In 11 temperatures of decomposition, many only bounds and none on Cu or Ni, it was off by 264 K (51%; +264 K), or 135 K (26%; +84 K) with graphite, against 66 K. Those figures count as 650 °C the 2 that didn't grow below that, and the 7 that didn't decompose (1 with graphite)."], "members": [{"member": "Ti(C6H6)2", "note": "No temperature can be given in r²SCAN+rVV10 and RPBE. With shared crowding, 823 K. Any metal from the precursor by itself grows at this compound face's rates, though it would soon cover the face, so such growth may be false. The precursor's carbon has no sink in the model's main runs, so any that stays shuts the face, and limits the growth by assumption. A lack of deposition by the precursor alone, or a window's upper end, is therefore no sign that it's stable. In the other limit, if its carbon can also become graphite with no barrier, which may be too easy, the precursor alone first goes on depositing at 400 °C in rev-vdW-DF2.", "rev-vdW-DF2": 898.0, "optB88-vdW": 798.0}, {"member": "Ti(CH3)2Cp2", "note": "No temperature can be given in rev-vdW-DF2, r²SCAN+rVV10, optB88-vdW and RPBE. The precursor's carbon has no sink in the model's main runs, so any that stays shuts the face, and limits the growth by assumption. A lack of deposition by the precursor alone, or a window's upper end, is therefore no sign that it's stable. In the other limit, if its carbon can also become graphite with no barrier, which may be too easy, the precursor alone first goes on depositing at 500 °C in rev-vdW-DF2."}, {"member": "Ti(CH3)Cl3", "note": "No temperature can be given in rev-vdW-DF2, r²SCAN+rVV10, optB88-vdW and RPBE. With shared crowding, 598 K. The precursor's carbon has no sink in the model's main runs, so any that stays shuts the face, and limits the growth by assumption. A lack of deposition by the precursor alone, or a window's upper end, is therefore no sign that it's stable. In optB88-vdW the equations couldn't be integrated at some temperatures up to 400 °C, which count as giving no growth. Near or below the simulated amounts of CHC*, DFT's layers rebuild the face or react, so their saturation is unsure, and a real face may go on reacting."}, {"member": "Ti(CH3CH(CH3)O)4", "note": "No temperature can be given in RPBE. With shared crowding, 648 K. Any metal from the precursor by itself grows at this compound face's rates, though it would soon cover the face, so such growth may be false. The precursor's carbon has no sink in the model's main runs, so any that stays shuts the face, and limits the growth by assumption. A lack of deposition by the precursor alone, or a window's upper end, is therefore no sign that it's stable.", "rev-vdW-DF2": 598.0, "r²SCAN+rVV10": 648.0, "optB88-vdW": 698.0}, {"member": "Ti(N(CH3)2)2Cl2", "note": "No temperature can be given in RPBE. With shared crowding, 798 K. Any metal from the precursor by itself grows at this compound face's rates, though it would soon cover the face, so such growth may be false. The precursor's carbon has no sink in the model's main runs, so any that stays shuts the face, and limits the growth by assumption. A lack of deposition by the precursor alone, or a window's upper end, is therefore no sign that it's stable.", "rev-vdW-DF2": 548.0, "r²SCAN+rVV10": 598.0, "optB88-vdW": 548.0}, {"member": "Ti(N(CH3)2)3Cp", "note": "No temperature can be given in rev-vdW-DF2, r²SCAN+rVV10, optB88-vdW and RPBE. The precursor's carbon has no sink in the model's main runs, so any that stays shuts the face, and limits the growth by assumption. A lack of deposition by the precursor alone, or a window's upper end, is therefore no sign that it's stable. In the other limit, if its carbon can also become graphite with no barrier, which may be too easy, the precursor alone first goes on depositing at 575 °C in rev-vdW-DF2."}, {"member": "Ti(N(CH3)2)4", "note": "No temperature can be given in rev-vdW-DF2, r²SCAN+rVV10, optB88-vdW and RPBE. The precursor's carbon has no sink in the model's main runs, so any that stays shuts the face, and limits the growth by assumption. A lack of deposition by the precursor alone, or a window's upper end, is therefore no sign that it's stable. In the other limit, if its carbon can also become graphite with no barrier, which may be too easy, the precursor alone first goes on depositing at 600 °C in rev-vdW-DF2."}, {"member": "TiBr4", "note": "None up to 923 K in rev-vdW-DF2, r²SCAN+rVV10, optB88-vdW and RPBE."}, {"member": "TiCl4", "note": "None up to 923 K in rev-vdW-DF2, r²SCAN+rVV10, optB88-vdW and RPBE."}, {"member": "TiCpCl3", "note": "No temperature can be given in rev-vdW-DF2, r²SCAN+rVV10, optB88-vdW and RPBE. The precursor's carbon has no sink in the model's main runs, so any that stays shuts the face, and limits the growth by assumption. A lack of deposition by the precursor alone, or a window's upper end, is therefore no sign that it's stable. In the other limit, if its carbon can also become graphite with no barrier, which may be too easy, the precursor alone first goes on depositing at 475 °C in rev-vdW-DF2."}, {"member": "TiF4", "note": "None up to 923 K in rev-vdW-DF2, r²SCAN+rVV10, optB88-vdW and RPBE. TiF3 leaves as fast as its vapour pressure in the model allows at 375 to 400 °C in r²SCAN+rVV10; 325 to 350 °C in optB88-vdW. That rate is an upper bound, and the pressure can be several powers of ten off, so any etching, onset or end of growth there is unsure."}, {"member": "TiI4", "note": "None up to 923 K in rev-vdW-DF2, r²SCAN+rVV10, optB88-vdW and RPBE."}], "agreement": {"margin": 25.0, "all methods": {"on_each_member's_sign": {"agree": 3, "disagree": 0}, "on_each_pair's_order": {"agree": 3, "disagree": 0}}, "optB88-vdW against rev-vdW-DF2": {"on_each_member's_sign": {"agree": 3, "disagree": 0}, "on_each_pair's_order": {"agree": 3, "disagree": 0}, "mean_difference": 0.0, "mean_absolute_difference_as_percent_of_the_mean_size": 9.8, "mean_absolute_difference_in_changes_between_members_as_percent_of_their_mean_size": 57.1}, "r²SCAN+rVV10 against rev-vdW-DF2": {"on_each_member's_sign": {"agree": 2, "disagree": 0}, "on_each_pair's_order": {"agree": 1, "disagree": 0}, "mean_difference": 50.0, "mean_absolute_difference_as_percent_of_the_mean_size": 8.7, "mean_absolute_difference_in_changes_between_members_as_percent_of_their_mean_size": 0.0}}}, {"quantity": "the lowest temperature at which one dose of the precursor by itself leaves a C atom a nm² in broken ligands, in K", "methods_and_checks": ["Our own mean-field simulations of thermal ALD on one face of the film, every 25 °C from 50 to 650 °C, with rate constants from plane-wave DFT: rev-vdW-DF2's structures and vibrations, and each functional's single points. The model has only the film's own surface and buries free carbon only where a quantity says so, so it can miss the decomposition that ends a real window. It assumes that by-products never return, so that an uphill cycle can run, that a dose of Si or B limits itself, and that just one layer of a compound film can react in a cycle, and mixes freely. It also assumes that H and a co-reactant's own species don't crowd the precursor's, though in DFT's layers they do. Many windows rest on that, so a note gives rev-vdW-DF2's value with shared crowding where it differs. Each cycle has its own list of steps, whose choice can change a carbon-bearing precursor's growth hundreds of times, and decide whether there is any. A full layer can jam, since a step's products need their whole size in it, which can give a false lack of growth. Growth counts as the film's where it's near its composition, the precursor doesn't go on depositing with its residues, and no one foreign solid stays favoured, with over one atom a nm² of its foreign elements on the face, through all the doses (in unlimited growth, the precursor's) of the last cycle, or of most of the last ones where they swing. One usually is after some dose, so a real film may be impure. Growth doesn't count as self-limited where a longer dose of the precursor, or of a co-reactant with Al or Zn, was found to raise the deposit steeply, to several layers. All four functionals put every checked deposition from a halide, a carbonyl or RuO4 too far uphill, by about half of its enthalpy's mean size, so a lack of growth, or etching, may be false even where they agree. This model missed our pass mark against published processes (70% of each outcome right, and temperatures within 50 K, better than guessing their median and 75% in order). So did an earlier version, whose cases guided its changes. It ran at its own doses, on flat faces, and is fitted to no case, but wasn't built blind to any. Growth counted, self-limited or not, at any temperature that the paper tried, unless one foreign solid stayed favoured. The figures are rev-vdW-DF2's. Its new cases are too few for a pass. Of 6 processes that grew the metal, it grew it in 3, but all of those are just old cases with one more dose. In 6 that grew an oxide or a nitride, it grew no metal, but nothing else either. For 7 precursors, its temperatures of decomposition were a mean 219 K from the published ones (42% of the absolute temperature; +162 K with its sign), or 120 K (23%; +40 K) if their carbon can become graphite, against 85 K for guessing their median. Many of the published ones are only upper bounds, and one is disputed. On the old cases, which are no test of the changes, it grew the metal in 19 of the 24 that did (RPBE in 4, and rev-vdW-DF2 in 2 if every adsorbate crowds every other), and wrongly in 3 of the 11 that didn't. It was off by 78 K (16%; +58 K) in 18 lowest reported temperatures of growth, against 47 K for guessing, and by 267 K (50%; +255 K) in 8 of decomposition, or 126 K (24%; +37 K) with graphite, against 86 K. Temperatures outside 50 to 650 °C count as those ends, and without graphite 9 of the 15 precursors didn't decompose below 650 °C. Most of the processes that grew the metal burn the ligands of Ru, Rh or Ir, and none confirms the model's growth from a chloride, or of a silicide or an aluminide. The model also missed our pass mark on published processes for Co, Cu, Ni, Pt, W and four nitrides, with no silicide or aluminide among them. They were listed beforehand, but the model was then changed after runs on closely related cycles, and a few weren't calculated. In rev-vdW-DF2 it grew the metal in 13 of 15 that did (7 if every adsorbate crowds every other, and 4 in RPBE), though two of those were only a Cu precursor's own decomposition. The count stayed at 13 until more of nitrogen's steps were added, which made it 14, but that came after these results had been seen, so the gain is no test. It grew the metal in just 2 of 12 more that had been set aside as poorer tests. It grew a conducting nitride in 2 of 10 that did, and only from 450 °C. Of 28 that gave an oxide, another nitride or nothing, it wrongly grew the conductor in 11 (4 with that crowding), and nothing in 14. With O₂ or O₃ as the only co-reactant, all 12 processes of Co, Cu, Ni and W really gave oxides, but it gave the metal in 7. It was off by a mean 122 K (23% of the absolute temperature; +89 K with its sign) in 11 lowest reported temperatures of growth, most of all on the nitrides, against 79 K for guessing their median. In 11 temperatures of decomposition, many only bounds and none on Cu or Ni, it was off by 264 K (51%; +264 K), or 135 K (26%; +84 K) with graphite, against 66 K. Those figures count as 650 °C the 2 that didn't grow below that, and the 7 that didn't decompose (1 with graphite)."], "members": [{"member": "Ti(C6H6)2", "note": "None up to 923 K in RPBE. With shared crowding, 648 K. Any metal from the precursor by itself grows at this compound face's rates, though it would soon cover the face, so such growth may be false. The precursor's carbon has no sink in the model's main runs, so any that stays shuts the face, and limits the growth by assumption. A lack of deposition by the precursor alone, or a window's upper end, is therefore no sign that it's stable. In the other limit, if its carbon can also become graphite with no barrier, which may be too easy, the precursor alone first goes on depositing at 400 °C in rev-vdW-DF2.", "rev-vdW-DF2": 623.0, "r²SCAN+rVV10": 673.0, "optB88-vdW": 673.0}, {"member": "Ti(CH3)2Cp2", "note": "None up to 923 K in RPBE. Perhaps lower in rev-vdW-DF2, r²SCAN+rVV10 and optB88-vdW. The precursor's carbon has no sink in the model's main runs, so any that stays shuts the face, and limits the growth by assumption. A lack of deposition by the precursor alone, or a window's upper end, is therefore no sign that it's stable. In the other limit, if its carbon can also become graphite with no barrier, which may be too easy, the precursor alone first goes on depositing at 500 °C in rev-vdW-DF2.", "rev-vdW-DF2": 323.0, "r²SCAN+rVV10": 323.0, "optB88-vdW": 323.0}, {"member": "Ti(CH3)Cl3", "note": "None up to 923 K in RPBE. Perhaps lower in rev-vdW-DF2, r²SCAN+rVV10 and optB88-vdW. With shared crowding, 473 K. The precursor's carbon has no sink in the model's main runs, so any that stays shuts the face, and limits the growth by assumption. A lack of deposition by the precursor alone, or a window's upper end, is therefore no sign that it's stable. In optB88-vdW the equations couldn't be integrated at some temperatures up to 400 °C, which count as giving no growth. Near or below the simulated amounts of CHC*, DFT's layers rebuild the face or react, so their saturation is unsure, and a real face may go on reacting.", "rev-vdW-DF2": 323.0, "r²SCAN+rVV10": 323.0, "optB88-vdW": 323.0}, {"member": "Ti(CH3CH(CH3)O)4", "note": "None up to 923 K in RPBE. Any metal from the precursor by itself grows at this compound face's rates, though it would soon cover the face, so such growth may be false. The precursor's carbon has no sink in the model's main runs, so any that stays shuts the face, and limits the growth by assumption. A lack of deposition by the precursor alone, or a window's upper end, is therefore no sign that it's stable.", "rev-vdW-DF2": 398.0, "r²SCAN+rVV10": 448.0, "optB88-vdW": 448.0}, {"member": "Ti(N(CH3)2)2Cl2", "note": "None up to 923 K in RPBE. Perhaps lower in rev-vdW-DF2, r²SCAN+rVV10 and optB88-vdW. Any metal from the precursor by itself grows at this compound face's rates, though it would soon cover the face, so such growth may be false. The precursor's carbon has no sink in the model's main runs, so any that stays shuts the face, and limits the growth by assumption. A lack of deposition by the precursor alone, or a window's upper end, is therefore no sign that it's stable.", "rev-vdW-DF2": 323.0, "r²SCAN+rVV10": 323.0, "optB88-vdW": 323.0}, {"member": "Ti(N(CH3)2)3Cp", "note": "None up to 923 K in RPBE. Perhaps lower in rev-vdW-DF2, r²SCAN+rVV10 and optB88-vdW. With shared crowding, none. The precursor's carbon has no sink in the model's main runs, so any that stays shuts the face, and limits the growth by assumption. A lack of deposition by the precursor alone, or a window's upper end, is therefore no sign that it's stable. In the other limit, if its carbon can also become graphite with no barrier, which may be too easy, the precursor alone first goes on depositing at 575 °C in rev-vdW-DF2.", "rev-vdW-DF2": 323.0, "r²SCAN+rVV10": 323.0, "optB88-vdW": 323.0}, {"member": "Ti(N(CH3)2)4", "note": "None up to 923 K in RPBE. Perhaps lower in rev-vdW-DF2, r²SCAN+rVV10 and optB88-vdW. The precursor's carbon has no sink in the model's main runs, so any that stays shuts the face, and limits the growth by assumption. A lack of deposition by the precursor alone, or a window's upper end, is therefore no sign that it's stable. In the other limit, if its carbon can also become graphite with no barrier, which may be too easy, the precursor alone first goes on depositing at 600 °C in rev-vdW-DF2.", "rev-vdW-DF2": 323.0, "r²SCAN+rVV10": 323.0, "optB88-vdW": 323.0}, {"member": "TiCpCl3", "note": "None up to 923 K in RPBE. With shared crowding, 798 K. The precursor's carbon has no sink in the model's main runs, so any that stays shuts the face, and limits the growth by assumption. A lack of deposition by the precursor alone, or a window's upper end, is therefore no sign that it's stable. In the other limit, if its carbon can also become graphite with no barrier, which may be too easy, the precursor alone first goes on depositing at 475 °C in rev-vdW-DF2.", "rev-vdW-DF2": 598.0, "r²SCAN+rVV10": 598.0, "optB88-vdW": 573.0}], "agreement": {"margin": 25.0, "all methods": {"on_each_member's_sign": {"agree": 8, "disagree": 0}, "on_each_pair's_order": {"agree": 17, "disagree": 0, "too_close_to_tell": 11}}, "r²SCAN+rVV10 against rev-vdW-DF2": {"on_each_member's_sign": {"agree": 8, "disagree": 0}, "on_each_pair's_order": {"agree": 17, "disagree": 0, "too_close_to_tell": 11}, "mean_difference": 12.5, "mean_absolute_difference_as_percent_of_the_mean_size": 3.1, "mean_absolute_difference_in_changes_between_members_as_percent_of_their_mean_size": 16.2}, "optB88-vdW against rev-vdW-DF2": {"on_each_member's_sign": {"agree": 8, "disagree": 0}, "on_each_pair's_order": {"agree": 17, "disagree": 0, "too_close_to_tell": 11}, "mean_difference": 9.38, "mean_absolute_difference_as_percent_of_the_mean_size": 3.9, "mean_absolute_difference_in_changes_between_members_as_percent_of_their_mean_size": 20.9}}}, {"quantity": "the lowest temperature at which the precursor by itself goes on depositing if its carbon can also become graphite with no barrier, in K", "methods_and_checks": ["Our own mean-field simulations of thermal ALD on one face of the film, every 25 °C from 50 to 650 °C, with rate constants from plane-wave DFT: rev-vdW-DF2's structures and vibrations, and each functional's single points. The model has only the film's own surface and buries free carbon only where a quantity says so, so it can miss the decomposition that ends a real window. It assumes that by-products never return, so that an uphill cycle can run, that a dose of Si or B limits itself, and that just one layer of a compound film can react in a cycle, and mixes freely. It also assumes that H and a co-reactant's own species don't crowd the precursor's, though in DFT's layers they do. Many windows rest on that, so a note gives rev-vdW-DF2's value with shared crowding where it differs. Each cycle has its own list of steps, whose choice can change a carbon-bearing precursor's growth hundreds of times, and decide whether there is any. A full layer can jam, since a step's products need their whole size in it, which can give a false lack of growth. Growth counts as the film's where it's near its composition, the precursor doesn't go on depositing with its residues, and no one foreign solid stays favoured, with over one atom a nm² of its foreign elements on the face, through all the doses (in unlimited growth, the precursor's) of the last cycle, or of most of the last ones where they swing. One usually is after some dose, so a real film may be impure. Growth doesn't count as self-limited where a longer dose of the precursor, or of a co-reactant with Al or Zn, was found to raise the deposit steeply, to several layers. All four functionals put every checked deposition from a halide, a carbonyl or RuO4 too far uphill, by about half of its enthalpy's mean size, so a lack of growth, or etching, may be false even where they agree. This model missed our pass mark against published processes (70% of each outcome right, and temperatures within 50 K, better than guessing their median and 75% in order). So did an earlier version, whose cases guided its changes. It ran at its own doses, on flat faces, and is fitted to no case, but wasn't built blind to any. Growth counted, self-limited or not, at any temperature that the paper tried, unless one foreign solid stayed favoured. The figures are rev-vdW-DF2's. Its new cases are too few for a pass. Of 6 processes that grew the metal, it grew it in 3, but all of those are just old cases with one more dose. In 6 that grew an oxide or a nitride, it grew no metal, but nothing else either. For 7 precursors, its temperatures of decomposition were a mean 219 K from the published ones (42% of the absolute temperature; +162 K with its sign), or 120 K (23%; +40 K) if their carbon can become graphite, against 85 K for guessing their median. Many of the published ones are only upper bounds, and one is disputed. On the old cases, which are no test of the changes, it grew the metal in 19 of the 24 that did (RPBE in 4, and rev-vdW-DF2 in 2 if every adsorbate crowds every other), and wrongly in 3 of the 11 that didn't. It was off by 78 K (16%; +58 K) in 18 lowest reported temperatures of growth, against 47 K for guessing, and by 267 K (50%; +255 K) in 8 of decomposition, or 126 K (24%; +37 K) with graphite, against 86 K. Temperatures outside 50 to 650 °C count as those ends, and without graphite 9 of the 15 precursors didn't decompose below 650 °C. Most of the processes that grew the metal burn the ligands of Ru, Rh or Ir, and none confirms the model's growth from a chloride, or of a silicide or an aluminide. The model also missed our pass mark on published processes for Co, Cu, Ni, Pt, W and four nitrides, with no silicide or aluminide among them. They were listed beforehand, but the model was then changed after runs on closely related cycles, and a few weren't calculated. In rev-vdW-DF2 it grew the metal in 13 of 15 that did (7 if every adsorbate crowds every other, and 4 in RPBE), though two of those were only a Cu precursor's own decomposition. The count stayed at 13 until more of nitrogen's steps were added, which made it 14, but that came after these results had been seen, so the gain is no test. It grew the metal in just 2 of 12 more that had been set aside as poorer tests. It grew a conducting nitride in 2 of 10 that did, and only from 450 °C. Of 28 that gave an oxide, another nitride or nothing, it wrongly grew the conductor in 11 (4 with that crowding), and nothing in 14. With O₂ or O₃ as the only co-reactant, all 12 processes of Co, Cu, Ni and W really gave oxides, but it gave the metal in 7. It was off by a mean 122 K (23% of the absolute temperature; +89 K with its sign) in 11 lowest reported temperatures of growth, most of all on the nitrides, against 79 K for guessing their median. In 11 temperatures of decomposition, many only bounds and none on Cu or Ni, it was off by 264 K (51%; +264 K), or 135 K (26%; +84 K) with graphite, against 66 K. Those figures count as 650 °C the 2 that didn't grow below that, and the 7 that didn't decompose (1 with graphite)."], "members": [{"member": "Ti(C6H6)2", "note": "No temperature can be given in RPBE. Any metal from the precursor by itself grows at this compound face's rates, though it would soon cover the face, so such growth may be false. The precursor's carbon has no sink in the model's main runs, so any that stays shuts the face, and limits the growth by assumption. A lack of deposition by the precursor alone, or a window's upper end, is therefore no sign that it's stable. In the other limit, if its carbon can also become graphite with no barrier, which may be too easy, the precursor alone first goes on depositing at 400 °C in rev-vdW-DF2.", "rev-vdW-DF2": 673.0, "r²SCAN+rVV10": 698.0, "optB88-vdW": 648.0}, {"member": "Ti(CH3)2Cp2", "note": "No temperature can be given in RPBE. With shared crowding, none. The precursor's carbon has no sink in the model's main runs, so any that stays shuts the face, and limits the growth by assumption. A lack of deposition by the precursor alone, or a window's upper end, is therefore no sign that it's stable. In the other limit, if its carbon can also become graphite with no barrier, which may be too easy, the precursor alone first goes on depositing at 500 °C in rev-vdW-DF2.", "rev-vdW-DF2": 773.0, "r²SCAN+rVV10": 798.0, "optB88-vdW": 748.0}, {"member": "Ti(CH3)Cl3", "note": "No temperature can be given in RPBE. With shared crowding, 498 K. The precursor's carbon has no sink in the model's main runs, so any that stays shuts the face, and limits the growth by assumption. A lack of deposition by the precursor alone, or a window's upper end, is therefore no sign that it's stable. In optB88-vdW the equations couldn't be integrated at some temperatures up to 400 °C, which count as giving no growth. Near or below the simulated amounts of CHC*, DFT's layers rebuild the face or react, so their saturation is unsure, and a real face may go on reacting.", "rev-vdW-DF2": 473.0, "r²SCAN+rVV10": 523.0, "optB88-vdW": 473.0}, {"member": "Ti(CH3CH(CH3)O)4", "note": "No temperature can be given in RPBE. With shared crowding, 498 K. Any metal from the precursor by itself grows at this compound face's rates, though it would soon cover the face, so such growth may be false. The precursor's carbon has no sink in the model's main runs, so any that stays shuts the face, and limits the growth by assumption. A lack of deposition by the precursor alone, or a window's upper end, is therefore no sign that it's stable.", "rev-vdW-DF2": 473.0, "r²SCAN+rVV10": 523.0, "optB88-vdW": 498.0}, {"member": "Ti(N(CH3)2)2Cl2", "note": "No temperature can be given in RPBE. With shared crowding, 798 K. Any metal from the precursor by itself grows at this compound face's rates, though it would soon cover the face, so such growth may be false. The precursor's carbon has no sink in the model's main runs, so any that stays shuts the face, and limits the growth by assumption. A lack of deposition by the precursor alone, or a window's upper end, is therefore no sign that it's stable.", "rev-vdW-DF2": 448.0, "r²SCAN+rVV10": 548.0, "optB88-vdW": 523.0}, {"member": "Ti(N(CH3)2)3Cp", "note": "No temperature can be given in RPBE. With shared crowding, none. The precursor's carbon has no sink in the model's main runs, so any that stays shuts the face, and limits the growth by assumption. A lack of deposition by the precursor alone, or a window's upper end, is therefore no sign that it's stable. In the other limit, if its carbon can also become graphite with no barrier, which may be too easy, the precursor alone first goes on depositing at 575 °C in rev-vdW-DF2.", "rev-vdW-DF2": 848.0, "r²SCAN+rVV10": 923.0, "optB88-vdW": 848.0}, {"member": "Ti(N(CH3)2)4", "note": "No temperature can be given in RPBE. With shared crowding, none. The precursor's carbon has no sink in the model's main runs, so any that stays shuts the face, and limits the growth by assumption. A lack of deposition by the precursor alone, or a window's upper end, is therefore no sign that it's stable. In the other limit, if its carbon can also become graphite with no barrier, which may be too easy, the precursor alone first goes on depositing at 600 °C in rev-vdW-DF2.", "rev-vdW-DF2": 873.0, "r²SCAN+rVV10": 923.0, "optB88-vdW": 898.0}, {"member": "TiCpCl3", "note": "No temperature can be given in RPBE. The precursor's carbon has no sink in the model's main runs, so any that stays shuts the face, and limits the growth by assumption. A lack of deposition by the precursor alone, or a window's upper end, is therefore no sign that it's stable. In the other limit, if its carbon can also become graphite with no barrier, which may be too easy, the precursor alone first goes on depositing at 475 °C in rev-vdW-DF2.", "rev-vdW-DF2": 748.0, "r²SCAN+rVV10": 623.0, "optB88-vdW": 573.0}], "agreement": {"margin": 25.0, "all methods": {"on_each_member's_sign": {"agree": 8, "disagree": 0}, "on_each_pair's_order": {"agree": 22, "disagree": 1, "too_close_to_tell": 5}}, "r²SCAN+rVV10 against rev-vdW-DF2": {"on_each_member's_sign": {"agree": 8, "disagree": 0}, "on_each_pair's_order": {"agree": 22, "disagree": 1, "too_close_to_tell": 5}, "mean_difference": 31.2, "mean_absolute_difference_as_percent_of_the_mean_size": 9.4, "mean_absolute_difference_in_changes_between_members_as_percent_of_their_mean_size": 32.6}, "optB88-vdW against rev-vdW-DF2": {"on_each_member's_sign": {"agree": 8, "disagree": 0}, "on_each_pair's_order": {"agree": 22, "disagree": 1, "too_close_to_tell": 5}, "mean_difference": -12.5, "mean_absolute_difference_as_percent_of_the_mean_size": 6.6, "mean_absolute_difference_in_changes_between_members_as_percent_of_their_mean_size": 36.9}}}, {"quantity": "the width of the film's window of self-limited growth up to 400 °C, in K (25 for each temperature in it)", "methods_and_checks": ["Our own mean-field simulations of thermal ALD on one face of the film, every 25 °C from 50 to 650 °C, with rate constants from plane-wave DFT: rev-vdW-DF2's structures and vibrations, and each functional's single points. The model has only the film's own surface and buries free carbon only where a quantity says so, so it can miss the decomposition that ends a real window. It assumes that by-products never return, so that an uphill cycle can run, that a dose of Si or B limits itself, and that just one layer of a compound film can react in a cycle, and mixes freely. It also assumes that H and a co-reactant's own species don't crowd the precursor's, though in DFT's layers they do. Many windows rest on that, so a note gives rev-vdW-DF2's value with shared crowding where it differs. Each cycle has its own list of steps, whose choice can change a carbon-bearing precursor's growth hundreds of times, and decide whether there is any. A full layer can jam, since a step's products need their whole size in it, which can give a false lack of growth. Growth counts as the film's where it's near its composition, the precursor doesn't go on depositing with its residues, and no one foreign solid stays favoured, with over one atom a nm² of its foreign elements on the face, through all the doses (in unlimited growth, the precursor's) of the last cycle, or of most of the last ones where they swing. One usually is after some dose, so a real film may be impure. Growth doesn't count as self-limited where a longer dose of the precursor, or of a co-reactant with Al or Zn, was found to raise the deposit steeply, to several layers. All four functionals put every checked deposition from a halide, a carbonyl or RuO4 too far uphill, by about half of its enthalpy's mean size, so a lack of growth, or etching, may be false even where they agree. This model missed our pass mark against published processes (70% of each outcome right, and temperatures within 50 K, better than guessing their median and 75% in order). So did an earlier version, whose cases guided its changes. It ran at its own doses, on flat faces, and is fitted to no case, but wasn't built blind to any. Growth counted, self-limited or not, at any temperature that the paper tried, unless one foreign solid stayed favoured. The figures are rev-vdW-DF2's. Its new cases are too few for a pass. Of 6 processes that grew the metal, it grew it in 3, but all of those are just old cases with one more dose. In 6 that grew an oxide or a nitride, it grew no metal, but nothing else either. For 7 precursors, its temperatures of decomposition were a mean 219 K from the published ones (42% of the absolute temperature; +162 K with its sign), or 120 K (23%; +40 K) if their carbon can become graphite, against 85 K for guessing their median. Many of the published ones are only upper bounds, and one is disputed. On the old cases, which are no test of the changes, it grew the metal in 19 of the 24 that did (RPBE in 4, and rev-vdW-DF2 in 2 if every adsorbate crowds every other), and wrongly in 3 of the 11 that didn't. It was off by 78 K (16%; +58 K) in 18 lowest reported temperatures of growth, against 47 K for guessing, and by 267 K (50%; +255 K) in 8 of decomposition, or 126 K (24%; +37 K) with graphite, against 86 K. Temperatures outside 50 to 650 °C count as those ends, and without graphite 9 of the 15 precursors didn't decompose below 650 °C. Most of the processes that grew the metal burn the ligands of Ru, Rh or Ir, and none confirms the model's growth from a chloride, or of a silicide or an aluminide. The model also missed our pass mark on published processes for Co, Cu, Ni, Pt, W and four nitrides, with no silicide or aluminide among them. They were listed beforehand, but the model was then changed after runs on closely related cycles, and a few weren't calculated. In rev-vdW-DF2 it grew the metal in 13 of 15 that did (7 if every adsorbate crowds every other, and 4 in RPBE), though two of those were only a Cu precursor's own decomposition. The count stayed at 13 until more of nitrogen's steps were added, which made it 14, but that came after these results had been seen, so the gain is no test. It grew the metal in just 2 of 12 more that had been set aside as poorer tests. It grew a conducting nitride in 2 of 10 that did, and only from 450 °C. Of 28 that gave an oxide, another nitride or nothing, it wrongly grew the conductor in 11 (4 with that crowding), and nothing in 14. With O₂ or O₃ as the only co-reactant, all 12 processes of Co, Cu, Ni and W really gave oxides, but it gave the metal in 7. It was off by a mean 122 K (23% of the absolute temperature; +89 K with its sign) in 11 lowest reported temperatures of growth, most of all on the nitrides, against 79 K for guessing their median. In 11 temperatures of decomposition, many only bounds and none on Cu or Ni, it was off by 264 K (51%; +264 K), or 135 K (26%; +84 K) with graphite, against 66 K. Those figures count as 650 °C the 2 that didn't grow below that, and the 7 that didn't decompose (1 with graphite)."], "members": [{"member": "Ti(C6H6)2", "note": "Any metal from the precursor by itself grows at this compound face's rates, though it would soon cover the face, so such growth may be false. The precursor's carbon has no sink in the model's main runs, so any that stays shuts the face, and limits the growth by assumption. A lack of deposition by the precursor alone, or a window's upper end, is therefore no sign that it's stable. In the other limit, if its carbon can also become graphite with no barrier, which may be too easy, the precursor alone first goes on depositing at 400 °C in rev-vdW-DF2.", "rev-vdW-DF2": 0.0, "r²SCAN+rVV10": 0.0, "optB88-vdW": 0.0, "RPBE": 0.0}, {"member": "Ti(CH3)2Cp2", "note": "The precursor's carbon has no sink in the model's main runs, so any that stays shuts the face, and limits the growth by assumption. A lack of deposition by the precursor alone, or a window's upper end, is therefore no sign that it's stable. In the other limit, if its carbon can also become graphite with no barrier, which may be too easy, the precursor alone first goes on depositing at 500 °C in rev-vdW-DF2.", "rev-vdW-DF2": 0.0, "r²SCAN+rVV10": 0.0, "optB88-vdW": 0.0, "RPBE": 0.0}, {"member": "Ti(CH3)Cl3", "note": "The precursor's carbon has no sink in the model's main runs, so any that stays shuts the face, and limits the growth by assumption. A lack of deposition by the precursor alone, or a window's upper end, is therefore no sign that it's stable. In optB88-vdW the equations couldn't be integrated at some temperatures up to 400 °C, which count as giving no growth. Near or below the simulated amounts of CHC*, DFT's layers rebuild the face or react, so their saturation is unsure, and a real face may go on reacting.", "rev-vdW-DF2": 0.0, "r²SCAN+rVV10": 0.0, "optB88-vdW": 0.0, "RPBE": 0.0}, {"member": "Ti(CH3CH(CH3)O)4", "note": "Any metal from the precursor by itself grows at this compound face's rates, though it would soon cover the face, so such growth may be false. The precursor's carbon has no sink in the model's main runs, so any that stays shuts the face, and limits the growth by assumption. A lack of deposition by the precursor alone, or a window's upper end, is therefore no sign that it's stable.", "rev-vdW-DF2": 0.0, "r²SCAN+rVV10": 0.0, "optB88-vdW": 0.0, "RPBE": 0.0}, {"member": "Ti(N(CH3)2)2Cl2", "note": "Any metal from the precursor by itself grows at this compound face's rates, though it would soon cover the face, so such growth may be false. The precursor's carbon has no sink in the model's main runs, so any that stays shuts the face, and limits the growth by assumption. A lack of deposition by the precursor alone, or a window's upper end, is therefore no sign that it's stable.", "rev-vdW-DF2": 0.0, "r²SCAN+rVV10": 0.0, "optB88-vdW": 0.0, "RPBE": 0.0}, {"member": "Ti(N(CH3)2)3Cp", "note": "The precursor's carbon has no sink in the model's main runs, so any that stays shuts the face, and limits the growth by assumption. A lack of deposition by the precursor alone, or a window's upper end, is therefore no sign that it's stable. In the other limit, if its carbon can also become graphite with no barrier, which may be too easy, the precursor alone first goes on depositing at 575 °C in rev-vdW-DF2.", "rev-vdW-DF2": 0.0, "r²SCAN+rVV10": 0.0, "optB88-vdW": 0.0, "RPBE": 0.0}, {"member": "Ti(N(CH3)2)4", "note": "The precursor's carbon has no sink in the model's main runs, so any that stays shuts the face, and limits the growth by assumption. A lack of deposition by the precursor alone, or a window's upper end, is therefore no sign that it's stable. In the other limit, if its carbon can also become graphite with no barrier, which may be too easy, the precursor alone first goes on depositing at 600 °C in rev-vdW-DF2.", "rev-vdW-DF2": 0.0, "r²SCAN+rVV10": 0.0, "optB88-vdW": 0.0, "RPBE": 0.0}, {"member": "TiBr4", "note": "With shared crowding, 75 K. ", "RPBE": 0.0}, {"member": "TiCl4", "note": "With shared crowding, 50 K. ", "r²SCAN+rVV10": 0.0, "RPBE": 0.0}, {"member": "TiCpCl3", "note": "The precursor's carbon has no sink in the model's main runs, so any that stays shuts the face, and limits the growth by assumption. A lack of deposition by the precursor alone, or a window's upper end, is therefore no sign that it's stable. In the other limit, if its carbon can also become graphite with no barrier, which may be too easy, the precursor alone first goes on depositing at 475 °C in rev-vdW-DF2.", "rev-vdW-DF2": 0.0, "r²SCAN+rVV10": 0.0, "optB88-vdW": 0.0, "RPBE": 0.0}, {"member": "TiF4", "note": "With shared crowding, 125 K. TiF3 leaves as fast as its vapour pressure in the model allows at 375 to 450 °C in r²SCAN+rVV10; 325 to 350 °C in optB88-vdW. That rate is an upper bound, and the pressure can be several powers of ten off, so any etching, onset or end of growth there is unsure. In rev-vdW-DF2 at 350 to 400 °C a dose converts or removes nearly all of the main solid in the one layer within reach, so with a deeper reach it might go on.", "RPBE": 0.0}, {"member": "TiI4", "note": "With shared crowding, 125 K. Up to 400 °C the film is etched as TiI3 (which is assumed to be as volatile as TiBr3) in only some functionals (400 °C in RPBE), so that may be their error.", "RPBE": 0.0}]}]}